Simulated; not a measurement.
{"material": "Pmc2₁ ScAlN₂(010) [wurtzite (10-10)] on Pca2₁ ZrO₂(100)", "family": "junctions of semiconductors and insulators", "design": {"substrate": "ZrO2 Pca2_1", "film": "ScAlN2", "fit": 1}, "method": "One abrupt interface between two stoichiometric slabs in vacuum, at 0 K, with the film strained to the substrate. Indices are on the axes of each space group's standard setting. Each crystal was relaxed beforehand in r²SCAN+rVV10 in VASP. The learned potential PET-MAD ranked its faces and endings, and with D3 chose the arrangement, and but for magnetic metals and some other magnets set the film's thinning and inner displacements and each slab's far face, which DFT holds as they are. r²SCAN+rVV10 in our DFT code (PAW, 480 eV, dipole correction) relaxed up to 6 Å on each side of the interface, and the same atoms of each slab alone, for up to three pairs of endings. The values are those of the pair with the highest work of separation less the cost of its two cuts, which is the potential's less what the bare slabs gain in DFT. Band edges are those of the unstrained bulk crystals in HSE06, plus any spin–orbit shift from r²SCAN in VASP, lined up by the atoms' potentials in each slab's middle, and followed to the interface along any field there.", "check_against_measurements": {"summary": "The valence offsets were compared with published measurements on 103 pairs, whatever face was measured, and the conduction offsets on 40, many of them derived from measured gaps. They were 0.91 and 0.93 eV off (root mean square). Half of the valence offsets were within 0.38 eV, but 19 missed by over 1 eV, and the worst by 3.9 eV. Sorted afterwards, those with a face that is said to be made neutral by a partly filled plane, or with a warning of a field, did no better than predicting no change, and those with a gap of over 6 eV were about 1.2 eV off. The work and the dipole are unchecked. About a fifth of the library was added after this comparison: most of its magnets, ordered alloys and semimetals, every crystal of over 24 atoms, and those with Pr, Nd or a noble gas.", "properties": {"valence offset": {"bar": "missed, with a mean error in a change of 0.92 eV, against a bar of 0.35 and 1.76 for predicting no change", "least_change_taken_as_resolved": "0.95 eV"}, "conduction offset": {"bar": "missed, with a mean error in a change of 0.70 eV, against a bar of 0.35 and 1.42 for predicting no change", "least_change_taken_as_resolved": "0.95 eV"}}}, "warnings": ["Under this face, ScAlN₂'s ordered cell has planes with unlike shares of Sc and Al, where a random alloy's are alike. So its bare levels and the values belong to this ordering and ending, and needn't be the alloy's.", "ScAlN₂ is a small ordered cell, which stands for a crystal whose mixed atoms are usually disordered. Its gap and band edges may differ from a random one's by a few tenths of an eV.", "Nothing tests how far the two crystals would react in time, or whether this interface could be grown. Other faces, endings or oxygen contents can give very different values."], "caution": "Some of these results are doubtful; see the notes after them.", "substrate": {"formula": "ZrO2", "space_group": "Pca2_1", "lattice_lengths_A": [5.272, 5.064, 5.085], "face": "(100)", "cells_in_the_ending": 1, "outer_planes_before_relaxing": "O, O at 0.5 Å, Zr at 1.1 Å, Zr at 1.4 Å (the cut goes through a plane of O₂, and leaves it partly filled, with O)", "on_the_relaxed_bare_face": "each element's outermost atom lies at a depth of 0.0 Å for O and 0.9 Å for Zr", "hse06_gap_eV": 5.5, "r2scan_rvv10_gap_without_spin_orbit_coupling_eV": 4.39, "spin_orbit_coupling_included": true, "bare_ionisation_energy_eV": 8.54, "bare_electron_affinity_eV": 3.04}, "film": {"formula": "ScAlN2", "space_group": "Pmc2_1", "lattice_lengths_A": [3.322, 5.916, 4.934], "face": "(010)", "cells_in_the_ending": 1, "outer_planes_before_relaxing": "ScN, AlN at 1.0 Å, AlN at 2.8 Å", "on_the_relaxed_bare_face": "each element's outermost atom lies at a depth of 0.0 Å for Sc, 0.0 Å for N and 0.8 Å for Al", "note": "The lattice lengths are the unstrained crystal's, and the bare levels the strained film's.", "hse06_gap_eV": 4.21, "r2scan_rvv10_gap_without_spin_orbit_coupling_eV": 3.37, "spin_orbit_coupling_included": false, "bare_ionisation_energy_eV": 4.58, "bare_electron_affinity_eV": 0.37}, "fit": "3 cells of ScAlN₂(010) on 2 of ZrO₂(100), with [001] along [010], in 51.5 Å² and 180 atoms; the film is strained by +2.6% and +2.1% in the plane and −2.3% along its normal", "values": {"valence_offset_eV": 1.9, "conduction_offset_eV": 0.61, "work_of_separation_J_per_m2": 2.03, "shortest_distance_across_A": 2.05, "interface_dipole_eV": -2.06, "alignment": "staggered (type II), with the lower conduction edge in ZrO₂ and the higher valence edge in ScAlN₂"}, "standard_errors": {}, "definitions": {"valence_offset_eV": "The film's valence edge less the substrate's.", "conduction_offset_eV": "The film's conduction edge less the substrate's.", "work_of_separation_J_per_m2": "The energy to part the interface into two relaxed slabs, with the film still strained.", "shortest_distance_across_A": "The shortest distance between an atom of the substrate and one of the film.", "interface_dipole_eV": "How far joining raises the film's levels against the substrate's, from where a common vacuum level puts them."}, "search": ["the learned potential PET-MAD, with D3's dispersion, relaxed 32 placings, and has a work of separation of 2.08 J/m² for this one", "ZrO₂ ends, before relaxing and in one cell of its face, in O, O at 0.5 Å, Zr at 1.1 Å, Zr at 1.4 Å (the cut goes through a plane of O₂, and leaves it partly filled, with O)", "ScAlN₂ ends, before relaxing and in one cell of its face, in ScN, AlN at 1.0 Å, AlN at 2.8 Å", "ScAlN₂'s indices are on its ordered cell's axes, and its (010) is the (10-10) face of its parent wurtzite"], "other_endings": [], "bonding": "shortest distance across 2.05 Å (Sc–O, the film's atom first); contacts within 1.17 times their covalent radii and 0.7 Å of both atoms' shortest: Sc–O 9.7 per nm² at 2.05–2.45 Å, N–Zr 3.9 per nm² at 2.19–2.22 Å", "structure": {"cell_A": [[5.064, 0.0, 0.0], [0.0, 10.171, 0.0], [0.0, 0.0, 53.76]], "symbols": "O O Zr Zr O O O O Zr Zr O O O O Zr Zr O O O O Zr Zr O O O O Zr Zr O O O O Zr Zr O O O O Zr Zr O O O O Zr Zr O O O O Zr Zr O O O O Zr Zr O O O O Zr Zr O O O O Zr Zr O O O O Zr Zr O O O O Zr Zr O O Sc N Al N N Al N Sc Sc N Al N N Al N Sc Sc N Al N N Al N Sc Sc N Al N N Al N Sc Sc N Al N N Al N Sc Sc N Al N N Al N Sc Sc N Al N N Al N Sc Sc N Al N N Al N Sc Sc N Al N N Al N Sc Sc N Al N N Al N Sc Sc N Al N N Al N Sc Sc N Al N N Al N Sc", "substrate_atoms": 84, "positions_from_the_learned_potential_A": [[0.03, 3.84, 6.59], [2.51, 1.14, 6.77], [1.22, 2.55, 7.54], [3.83, 10.12, 7.69], [2.74, 3.48, 8.39], [0.1, 1.27, 8.65], [0.11, 3.8, 9.19], [2.77, 0.86, 9.51], [3.85, 2.54, 10.13], [1.19, 10.15, 10.42], [2.21, 3.31, 11.02], [4.89, 1.26, 11.43], [4.88, 3.8, 11.76], [2.17, 0.71, 12.23], [1.18, 2.55, 12.76], [3.88, 0.01, 13.09], [2.89, 3.25, 13.62], [0.19, 1.27, 14.15], [0.19, 3.81, 14.34], [2.89, 0.71, 14.86], [3.88, 2.55, 15.4], [1.18, 0.01, 15.72], [2.17, 3.25, 16.26], [4.87, 1.27, 16.79], [4.87, 3.81, 16.97], [2.17, 0.71, 17.5], [1.18, 2.55, 18.04], [3.88, 0.01, 18.36], [2.89, 3.25, 18.9], [0.16, 1.26, 19.34], [0.17, 3.82, 19.72], [2.89, 0.83, 20.14], [3.91, 2.47, 20.75], [1.17, 0.07, 20.92], [2.56, 3.75, 21.58], [0.55, 1.8, 21.75], [0.14, 4.25, 22.69], [3.24, 1.56, 22.88], [1.64, 2.82, 23.24], [4.09, 0.35, 24.22], [2.46, 4.29, 24.38], [0.87, 1.45, 24.47], [0.03, 8.92, 6.59], [2.51, 6.23, 6.77], [1.22, 7.64, 7.54], [3.83, 5.04, 7.69], [2.74, 8.57, 8.39], [0.1, 6.35, 8.65], [0.11, 8.89, 9.19], [2.77, 5.95, 9.51], [3.85, 7.63, 10.13], [1.19, 5.06, 10.42], [2.21, 8.4, 11.02], [4.89, 6.35, 11.43], [4.88, 8.89, 11.76], [2.17, 5.79, 12.23], [1.18, 7.64, 12.76], [3.88, 5.09, 13.09], [2.89, 8.34, 13.62], [0.19, 6.36, 14.15], [0.19, 8.9, 14.34], [2.89, 5.79, 14.86], [3.88, 7.64, 15.4], [1.18, 5.09, 15.72], [2.17, 8.34, 16.26], [4.87, 6.36, 16.79], [4.87, 8.9, 16.97], [2.17, 5.79, 17.5], [1.18, 7.64, 18.04], [3.88, 5.09, 18.36], [2.89, 8.34, 18.9], [0.16, 6.35, 19.36], [0.16, 8.9, 19.74], [2.88, 5.93, 20.13], [3.88, 7.57, 20.77], [1.2, 5.14, 20.9], [2.52, 8.84, 21.58], [0.46, 6.78, 21.82], [0.13, 9.41, 22.7], [3.17, 6.69, 22.84], [1.57, 7.94, 23.21], [4.22, 5.43, 24.0], [2.43, 9.23, 24.54], [0.84, 6.63, 24.6], [3.87, 4.91, 47.17], [1.84, 4.9, 47.16], [1.36, 6.6, 46.39], [4.51, 6.6, 46.25], [1.97, 6.6, 44.59], [3.84, 6.6, 44.47], [4.29, 4.9, 43.62], [1.39, 4.91, 43.58], [3.92, 4.9, 41.52], [1.75, 4.91, 41.49], [1.31, 6.59, 40.6], [4.49, 6.6, 40.49], [1.96, 6.6, 38.84], [3.84, 6.59, 38.73], [4.28, 4.9, 37.84], [1.39, 4.9, 37.81], [3.92, 4.9, 35.74], [1.75, 4.91, 35.71], [1.31, 6.59, 34.82], [4.49, 6.6, 34.71], [1.96, 6.6, 33.06], [3.84, 6.59, 32.95], [4.28, 4.9, 32.06], [1.39, 4.9, 32.03], [3.93, 4.89, 29.94], [1.76, 4.89, 29.94], [1.35, 6.59, 29.06], [4.54, 6.58, 28.95], [2.06, 6.6, 27.32], [3.95, 6.66, 27.17], [4.39, 4.95, 26.17], [1.51, 5.01, 26.15], [3.87, 8.3, 47.17], [1.84, 8.29, 47.16], [1.36, 9.99, 46.39], [4.51, 9.99, 46.25], [1.97, 9.99, 44.59], [3.84, 9.99, 44.47], [4.29, 8.3, 43.62], [1.39, 8.3, 43.58], [3.92, 8.29, 41.52], [1.75, 8.3, 41.49], [1.31, 9.98, 40.6], [4.49, 9.99, 40.49], [1.96, 9.99, 38.84], [3.84, 9.98, 38.73], [4.28, 8.29, 37.84], [1.39, 8.29, 37.81], [3.92, 8.29, 35.74], [1.75, 8.3, 35.71], [1.31, 9.98, 34.82], [4.49, 9.99, 34.71], [1.96, 9.99, 33.06], [3.84, 9.98, 32.95], [4.28, 8.29, 32.06], [1.39, 8.29, 32.03], [3.92, 8.27, 29.99], [1.75, 8.27, 29.97], [1.28, 9.98, 29.13], [4.47, 10.02, 29.03], [1.92, 9.92, 27.42], [3.81, 9.91, 27.29], [4.43, 8.37, 26.44], [1.43, 8.27, 26.28], [3.87, 1.52, 47.17], [1.84, 1.51, 47.16], [1.36, 3.21, 46.39], [4.51, 3.21, 46.25], [1.97, 3.21, 44.59], [3.84, 3.21, 44.47], [4.29, 1.51, 43.62], [1.39, 1.52, 43.58], [3.92, 1.51, 41.52], [1.75, 1.52, 41.49], [1.31, 3.2, 40.6], [4.49, 3.21, 40.49], [1.96, 3.21, 38.84], [3.84, 3.2, 38.73], [4.28, 1.51, 37.84], [1.39, 1.51, 37.81], [3.92, 1.51, 35.74], [1.75, 1.52, 35.71], [1.31, 3.2, 34.82], [4.49, 3.21, 34.71], [1.96, 3.21, 33.06], [3.84, 3.2, 32.95], [4.28, 1.51, 32.06], [1.39, 1.51, 32.03], [3.91, 1.56, 29.97], [1.74, 1.55, 29.93], [1.31, 3.24, 29.0], [4.49, 3.21, 28.83], [1.95, 3.28, 27.25], [3.85, 3.24, 27.05], [3.87, 1.38, 26.17], [1.66, 1.45, 26.36]], "relaxed_positions_A": [[0.03, 3.84, 6.59], [2.51, 1.14, 6.77], [1.22, 2.55, 7.54], [3.83, 10.12, 7.69], [2.74, 3.48, 8.39], [0.1, 1.27, 8.65], [0.11, 3.8, 9.19], [2.77, 0.86, 9.51], [3.85, 2.54, 10.13], [1.19, 10.15, 10.42], [2.21, 3.31, 11.02], [4.89, 1.26, 11.43], [4.88, 3.8, 11.76], [2.17, 0.71, 12.23], [1.18, 2.55, 12.76], [3.88, 0.01, 13.09], [2.89, 3.25, 13.62], [0.19, 1.27, 14.15], [0.19, 3.81, 14.34], [2.89, 0.71, 14.86], [3.88, 2.55, 15.4], [1.18, 0.01, 15.72], [2.17, 3.25, 16.26], [4.87, 1.27, 16.79], [4.87, 3.81, 16.97], [2.17, 0.71, 17.5], [1.18, 2.55, 18.04], [3.88, 0.01, 18.36], [2.89, 3.25, 18.9], [0.17, 1.25, 19.33], [0.18, 3.82, 19.7], [2.9, 0.83, 20.14], [3.93, 2.46, 20.77], [1.18, 0.05, 20.93], [2.58, 3.74, 21.57], [0.58, 1.79, 21.72], [0.15, 4.23, 22.68], [3.27, 1.54, 22.87], [1.67, 2.8, 23.23], [4.09, 0.34, 24.24], [2.48, 4.26, 24.37], [0.87, 1.43, 24.46], [0.03, 8.92, 6.59], [2.51, 6.23, 6.77], [1.22, 7.64, 7.54], [3.83, 5.04, 7.69], [2.74, 8.57, 8.39], [0.1, 6.35, 8.65], [0.11, 8.89, 9.19], [2.77, 5.95, 9.51], [3.85, 7.63, 10.13], [1.19, 5.06, 10.42], [2.21, 8.4, 11.02], [4.89, 6.35, 11.43], [4.88, 8.89, 11.76], [2.17, 5.79, 12.23], [1.18, 7.64, 12.76], [3.88, 5.09, 13.09], [2.89, 8.34, 13.62], [0.19, 6.36, 14.15], [0.19, 8.9, 14.34], [2.89, 5.79, 14.86], [3.88, 7.64, 15.4], [1.18, 5.09, 15.72], [2.17, 8.34, 16.26], [4.87, 6.36, 16.79], [4.87, 8.9, 16.97], [2.17, 5.79, 17.5], [1.18, 7.64, 18.04], [3.88, 5.09, 18.36], [2.89, 8.34, 18.9], [0.18, 6.34, 19.34], [0.17, 8.9, 19.72], [2.89, 5.93, 20.12], [3.9, 7.56, 20.78], [1.21, 5.12, 20.9], [2.53, 8.83, 21.57], [0.49, 6.77, 21.81], [0.13, 9.38, 22.67], [3.18, 6.68, 22.83], [1.57, 7.93, 23.21], [4.23, 5.41, 24.0], [2.41, 9.23, 24.53], [0.86, 6.61, 24.59], [3.87, 4.92, 47.18], [1.85, 4.91, 47.17], [1.37, 6.61, 46.4], [4.51, 6.61, 46.26], [1.98, 6.61, 44.59], [3.85, 6.61, 44.48], [4.29, 4.92, 43.63], [1.4, 4.92, 43.59], [3.93, 4.91, 41.53], [1.76, 4.92, 41.49], [1.32, 6.61, 40.61], [4.5, 6.61, 40.49], [1.97, 6.61, 38.85], [3.85, 6.61, 38.74], [4.29, 4.92, 37.85], [1.4, 4.91, 37.82], [3.93, 4.91, 35.75], [1.76, 4.92, 35.71], [1.32, 6.61, 34.83], [4.5, 6.61, 34.71], [1.97, 6.61, 33.07], [3.85, 6.61, 32.96], [4.29, 4.92, 32.07], [1.4, 4.91, 32.03], [3.94, 4.89, 29.95], [1.77, 4.9, 29.94], [1.35, 6.59, 29.06], [4.53, 6.59, 28.95], [2.06, 6.6, 27.32], [3.94, 6.68, 27.17], [4.39, 4.96, 26.17], [1.52, 5.02, 26.14], [3.87, 8.31, 47.18], [1.85, 8.3, 47.17], [1.37, 10.0, 46.4], [4.51, 10.0, 46.26], [1.98, 10.0, 44.59], [3.85, 10.0, 44.48], [4.29, 8.31, 43.63], [1.4, 8.31, 43.59], [3.93, 8.3, 41.53], [1.76, 8.31, 41.49], [1.32, 10.0, 40.61], [4.5, 10.0, 40.49], [1.97, 10.0, 38.85], [3.85, 10.0, 38.74], [4.29, 8.31, 37.85], [1.4, 8.3, 37.82], [3.93, 8.3, 35.75], [1.76, 8.31, 35.71], [1.32, 10.0, 34.83], [4.5, 10.0, 34.71], [1.97, 10.0, 33.07], [3.85, 10.0, 32.96], [4.29, 8.31, 32.07], [1.4, 8.3, 32.03], [3.93, 8.28, 30.0], [1.77, 8.28, 29.97], [1.29, 9.99, 29.14], [4.47, 10.02, 29.03], [1.92, 9.93, 27.42], [3.81, 9.91, 27.29], [4.43, 8.38, 26.41], [1.43, 8.29, 26.28], [3.87, 1.53, 47.18], [1.85, 1.52, 47.17], [1.37, 3.22, 46.4], [4.51, 3.22, 46.26], [1.98, 3.22, 44.59], [3.85, 3.22, 44.48], [4.29, 1.53, 43.63], [1.4, 1.53, 43.59], [3.93, 1.52, 41.53], [1.76, 1.53, 41.49], [1.32, 3.22, 40.61], [4.5, 3.22, 40.49], [1.97, 3.22, 38.85], [3.85, 3.22, 38.74], [4.29, 1.53, 37.85], [1.4, 1.52, 37.82], [3.93, 1.52, 35.75], [1.76, 1.53, 35.71], [1.32, 3.22, 34.83], [4.5, 3.22, 34.71], [1.97, 3.22, 33.07], [3.85, 3.22, 32.96], [4.29, 1.53, 32.07], [1.4, 1.52, 32.03], [3.91, 1.57, 29.97], [1.75, 1.56, 29.94], [1.31, 3.25, 29.0], [4.49, 3.22, 28.83], [1.94, 3.28, 27.24], [3.84, 3.26, 27.06], [3.88, 1.38, 26.16], [1.64, 1.45, 26.35]], "largest_force_eV_per_A": 0.009}, "notes_on_the_results": {"warnings": ["ZrO₂'s bare levels, and so the dipole, are those of its partly filled plane, and may be far from a real surface's. So may the line-up, where the crystals hardly bond.", "The joined cell has rearranged, moving an atom of O in ZrO₂ by 1.4 Å, and another search could end elsewhere."]}, "run_times": ["structure search with the learned potential PET-MAD and D3 (180 atoms): 484 s on 16 vCPUs (AMD EPYC).", "r²SCAN+rVV10 potentials and edges of a bulk crystal in our DFT code, 2 runs (8 to 12 atoms): 4 to 8 s each on 16 vCPUs (AMD EPYC, Intel Xeon).", "HSE06 band edges of a bulk crystal in our DFT code, 2 runs (8 to 12 atoms): 5 to 8 s each on 16 vCPUs (AMD EPYC).", "r²SCAN+rVV10 relaxation of a slab in our DFT code, 3 runs (84 to 180 atoms): 58 to 480 s each on 16 vCPUs (AMD EPYC, Intel Xeon).", "r²SCAN+rVV10 single point of a slab in our DFT code, 3 runs (84 to 180 atoms): 16 to 111 s each on 16 vCPUs (AMD EPYC)."]}